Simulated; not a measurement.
{"formula": "Fr4US5", "space_group": "I4", "property": "effective masses", "method": {"name": "r²SCAN+rVV10 without spin–orbit coupling or phonons, as the bare bands' conductivity masses, averaged over each edge's carriers at 300 K", "program": "The DFT code and BoltzTraP2 26.3.1"}, "notes": ["A carrier's mass is the harmonic mean over directions.", "The distance to the next band is the least at one k-point, among the states within 0.1 eV of the edge.", "A density-of-states mass gives the effective density of states at 300 K, and can lie under the conductivity mass where a band isn't parabolic.", "Values are capped at 50 mₑ. A heavier mass is only rough, and the interpolation's noise can make it far too light.", "In reality an actinide's 5f bands are much changed by spin–orbit coupling and by correlation, which are left out, so the figures for any edge that is made of them are only a rough guide.", "Coordinates of k are in the reciprocal axes of the conventional cell.", "The remaining notes are on the crystal's structure and ground state.", "Nearly all the compounds of Fr from which the hull is built are copies of like elements' compounds, so a missing competing phase is likelier than usual.", "The gap in r²SCAN+rVV10 is typically 20 to 30% too narrow, by our tests.", "With spin–orbit coupling a gap in r²SCAN+rVV10 is usually too narrow, so it needn't be nearer the real one than the gap without."], "caution": "Some of these results are doubtful; see the notes after them.", "values": {"electron_mass_mₑ": "over 50", "electron_masses_by_direction_mₑ": {"in the ab plane": "over 50", "along c": "over 50"}, "electron_density_of_states_mass_mₑ": 28, "effective_density_of_conduction_states_at_300_K_per_cm3": 3.8e+21, "conduction_bottom_at": "zone-boundary point k = (1, 0, 0)", "distance_to_the_next_conduction_band_eV": 0.14, "hole_mass_mₑ": 8.8, "hole_masses_by_direction_mₑ": {"in the ab plane": 6.3, "along c": 38}, "hole_density_of_states_mass_mₑ": 8.0, "effective_density_of_valence_states_at_300_K_per_cm3": 5.7e+20, "valence_top_at": "zone-boundary point k = (1, 0, 0)", "distance_to_the_next_valence_band_eV": 0.47}, "structure": {"cell": {"a": 10.467, "c": 6.8}, "sites": [["Fr", "8c", 0.0764, 0.3131, 0], ["U", "2a", 0, 0, 0.469], ["S", "2a", 0, 0, 0.1018], ["S", "8c", 0.0887, 0.2217, 0.5033]], "relaxed_in": "r²SCAN+rVV10", "starting_structure": "a guess, made by putting other elements into another crystal's structure, with its cell estimated from like compounds, by learned potentials and a fit to DFT's volumes"}, "ground_state": {"method": "r²SCAN+rVV10", "program": "dft", "energy_above_hull_meV_per_atom": 0, "magnetic_order": "none"}, "notes_on_the_results": {"notes": ["Electrons, whose edge lies at the zone-boundary point k = (1, 0, 0): 800 mₑ in the ab plane and 910 along c, with a harmonic mean of 830. Their density-of-states mass, with all bands and valleys, is 28.3 mₑ. At the edge's own wavevector, the next band lies 0.28 eV higher. Among the states within 0.1 eV of the edge, that vertical distance falls to about 0.14 eV.", "HSE06 puts the conduction bottom at zone-boundary point k = (0.5, 0.5, 0.5), so the electrons' masses may differ from these."], "on_the_method": {"known_error": "We have no test on bands as narrow as its electrons' and holes', whose masses depend strongly on the functional, and whose real carriers often hop as small polarons."}}, "run_times": {"this_property": ["r²SCAN+rVV10 single point with band energies (10 atoms, 32 k-points, bands at 28 k-points): 2.3 min on 4 vCPUs (Intel Xeon).", "r²SCAN+rVV10 single point with band energies, 3 runs (10 atoms, 32 k-points): from 1.8 min (bands at 170 k-points) to 2.9 min (bands at 320 k-points) on 16 vCPUs (Intel Xeon), summing to 6.8 min.", "BoltzTraP2, band interpolation and Boltzmann transport (10 atoms, 6 bands, 170 irreducible k-points): 4 s on 4 vCPUs (AMD EPYC).", "Together these used 2.0 vCPU-hours."]}}